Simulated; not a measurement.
{"formula": "La8Zr", "space_group": "I4/mmm", "property": "Bader charges", "method": {"name": "r²SCAN, with Bader's analysis of the density", "program": "our DFT code", "known_error": "In our tests on over 100 crystals, our DFT code's and VASP's mean charges of an element differed by 0.01 e in the median, and by about 0.3 e at most, in perchlorates, where our DFT code's match a calculation with all the electrons."}, "notes": ["Sites are numbered by element in the order of the structure's list, and are given only where an element's atoms differ by 0.05 e or more.", "A Bader charge is not an oxidation state: in a salt it's usually smaller, and in an alloy it also counts how the atoms share the space.", "Our own script averages the atoms' charges, and gives any maximum of the density on a bond between two like atoms of a non-metal or metalloid to those atoms.", "Electrons between the atoms, as in an electride, count as an atom's unless the density has a maximum there."], "structure": {"cell": {"a": 11.068, "c": 5.134}, "sites": [["La", "8h", 0.3427, 0.3427, 0], ["La", "8i", 0.3214, 0, 0], ["Zr", "2a", 0, 0, 0]], "relaxed_in": "r²SCAN", "starting_structure": "a guess, made by putting other elements into a known structure and scaling its cell"}, "values": {"mean_charges_e": {"La": 0.12, "Zr": -0.94}, "charges_of_unlike_sites_e": {"La1": 0.09, "La2": 0.15}, "mean_basin_volumes_Å3": {"La": 34.7, "Zr": 37.1}}, "ground_state": {"method": "r²SCAN", "program": "our DFT code", "energy_above_hull_meV_per_atom": 66, "magnetic_order": "none"}, "run_times": {"this_property": ["Our DFT code, r²SCAN single point with Bader charges (9 atoms, 320 k-points): 46 s on 4 vCPUs (AMD EPYC)."]}}